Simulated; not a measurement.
{"material": "Fm-3m ThO₂(111) on P4/nmm LaSF(001)", "family": "junctions of semiconductors and insulators", "design": {"substrate": "LaSF", "film": "ThO2", "fit": 1}, "method": "One abrupt interface between two stoichiometric slabs in vacuum, at 0 K, with the film strained to the substrate. Indices are on the axes of each space group's standard setting. Each crystal was relaxed beforehand in r²SCAN+rVV10 in VASP. The learned potential PET-MAD ranked its faces and endings, and with D3 chose the arrangement, and but for magnetic metals and some other magnets set the film's thinning and inner displacements and each slab's far face, which DFT holds as they are. r²SCAN+rVV10 in our DFT code (PAW, 480 eV, dipole correction) relaxed up to 6 Å on each side of the interface, and the same atoms of each slab alone, for up to three pairs of endings. The values are those of the pair with the highest work of separation less the cost of its two cuts, which is the potential's less what the bare slabs gain in DFT. Band edges are those of the unstrained bulk crystals in HSE06, plus any spin–orbit shift from r²SCAN in VASP, lined up by the atoms' potentials in each slab's middle, and followed to the interface along any field there.", "check_against_measurements": {"summary": "The valence offsets were compared with published measurements on 103 pairs, whatever face was measured, and the conduction offsets on 40, many of them derived from measured gaps. They were 0.91 and 0.93 eV off (root mean square). Half of the valence offsets were within 0.38 eV, but 19 missed by over 1 eV, and the worst by 3.9 eV. Sorted afterwards, those with a face that is said to be made neutral by a partly filled plane, or with a warning of a field, did no better than predicting no change, and those with a gap of over 6 eV were about 1.2 eV off. The work and the dipole are unchecked. About a fifth of the library was added after this comparison: most of its magnets, ordered alloys and semimetals, every crystal of over 24 atoms, and those with Pr, Nd or a noble gas.", "properties": {"valence offset": {"bar": "missed, with a mean error in a change of 0.92 eV, against a bar of 0.35 and 1.76 for predicting no change", "least_change_taken_as_resolved": "0.95 eV"}, "conduction offset": {"bar": "missed, with a mean error in a change of 0.70 eV, against a bar of 0.35 and 1.42 for predicting no change", "least_change_taken_as_resolved": "0.95 eV"}}}, "known_limit": "Our DFT code often warns that a k-mesh, which is shifted off Γ, lacks the crystal's symmetry. For 107 bulk crystals with that warning, the HSE06 gaps were within 0.1 eV of VASP's. Its effect on the slabs is untested.", "warnings": ["Nothing tests how far the two crystals would react in time, or whether this interface could be grown. Other faces, endings or oxygen contents can give very different values."], "substrate": {"formula": "LaSF", "space_group": "P4/nmm", "lattice_lengths_A": [4.039, 4.039, 6.932], "face": "(001)", "cells_in_the_ending": 1, "outer_planes_before_relaxing": "S, La at 0.8 Å, F₂ at 2.4 Å", "on_the_relaxed_bare_face": "each element's outermost atom lies at a depth of 0.0 Å for S, 0.9 Å for La and 2.5 Å for F", "hse06_gap_eV": 2.35, "r2scan_rvv10_gap_without_spin_orbit_coupling_eV": 1.82, "spin_orbit_coupling_included": true, "bare_ionisation_energy_eV": 7.01, "bare_electron_affinity_eV": 4.66}, "film": {"formula": "ThO2", "space_group": "Fm-3m", "lattice_lengths_A": [5.59, 5.59, 5.59], "face": "(111)", "cells_in_the_ending": 1, "outer_planes_before_relaxing": "O, Th at 0.8 Å, O at 1.6 Å", "on_the_relaxed_bare_face": "each element's outermost atom lies at a depth of 0.0 Å for O and 0.8 Å for Th", "note": "The lattice lengths are the unstrained crystal's, and the bare levels the strained film's.", "hse06_gap_eV": 6.03, "r2scan_rvv10_gap_without_spin_orbit_coupling_eV": 4.88, "spin_orbit_coupling_included": true, "bare_ionisation_energy_eV": 6.93, "bare_electron_affinity_eV": 0.9}, "fit": "6 cells of ThO₂(111) on 5 of LaSF(001), with [10-1] along [100], in 81.6 Å² and 198 atoms; the film is strained by +2.2% and −1.7% in the plane and −0.1% along its normal", "values": {"valence_offset_eV": -1.03, "conduction_offset_eV": 2.65, "work_of_separation_J_per_m2": 0.56, "shortest_distance_across_A": 2.27, "interface_dipole_eV": -1.11, "alignment": "straddling (type I), with the lower conduction edge in LaSF and the higher valence edge in LaSF"}, "standard_errors": {}, "definitions": {"valence_offset_eV": "The film's valence edge less the substrate's.", "conduction_offset_eV": "The film's conduction edge less the substrate's.", "work_of_separation_J_per_m2": "The energy to part the interface into two relaxed slabs, with the film still strained.", "shortest_distance_across_A": "The shortest distance between an atom of the substrate and one of the film.", "interface_dipole_eV": "How far joining raises the film's levels against the substrate's, from where a common vacuum level puts them."}, "search": ["the learned potential PET-MAD, with D3's dispersion, relaxed 32 placings, and has a work of separation of 0.56 J/m² for this one", "LaSF ends, before relaxing and in one cell of its face, in S, La at 0.8 Å, F₂ at 2.4 Å", "ThO₂ ends, before relaxing and in one cell of its face, in O, Th at 0.8 Å, O at 1.6 Å"], "other_endings": [], "bonding": "shortest distance across 2.27 Å (O–La, the film's atom first); contacts within 1.17 times their covalent radii and 0.7 Å of both atoms' shortest: O–La 2.5 per nm² at 2.27–2.51 Å, Th–S 6.1 per nm² at 3.04–3.63 Å, Th–La 1.2 per nm² at 4.24 Å", "structure": {"cell_A": [[4.039, 0.0, 0.0], [0.0, 20.193, 0.0], [0.0, 0.0, 51.84]], "symbols": "S La F F La S S La F F La S S La F F La S S La F F La S S La F F La S S La F F La S S La F F La S S La F F La S S La F F La S S La F F La S S La F F La S S La F F La S S La F F La S S La F F La S S La F F La S O Th O O Th O O Th O O Th O O Th O O Th O O Th O O Th O O Th O O Th O O Th O O Th O O Th O O Th O O Th O O Th O O Th O O Th O O Th O O Th O O Th O O Th O O Th O O Th O O Th O O Th O O Th O O Th O O Th O O Th O O Th O O Th O O Th O O Th O O Th O O Th O", "substrate_atoms": 90, "positions_from_the_learned_potential_A": [[2.02, 0.0, 6.58], [0.0, 2.01, 7.47], [0.01, 20.19, 9.09], [2.02, 2.02, 9.09], [2.02, 20.19, 10.7], [0.0, 2.02, 11.52], [2.02, 0.0, 13.62], [0.0, 2.02, 14.45], [0.0, 0.0, 16.04], [2.02, 2.02, 16.04], [2.02, 0.0, 17.63], [0.0, 2.02, 18.45], [2.02, 0.0, 20.56], [4.04, 2.05, 21.35], [0.0, 0.02, 22.91], [2.02, 2.06, 22.99], [2.02, 0.04, 24.39], [0.01, 1.92, 25.47], [2.02, 4.04, 6.58], [0.0, 6.05, 7.47], [0.01, 4.03, 9.09], [2.02, 6.05, 9.09], [2.02, 4.04, 10.7], [0.0, 6.06, 11.52], [2.02, 4.04, 13.62], [0.0, 6.06, 14.45], [0.0, 4.04, 16.04], [2.02, 6.06, 16.04], [2.02, 4.04, 17.63], [0.0, 6.06, 18.45], [2.02, 4.04, 20.56], [4.03, 6.02, 21.38], [4.02, 4.01, 23.04], [1.99, 6.05, 23.01], [1.9, 4.0, 24.76], [3.98, 6.02, 25.46], [2.02, 8.08, 6.58], [0.0, 10.09, 7.47], [0.01, 8.07, 9.09], [2.02, 10.09, 9.09], [2.02, 8.08, 10.7], [0.0, 10.1, 11.52], [2.02, 8.08, 13.62], [0.0, 10.1, 14.45], [0.0, 8.08, 16.04], [2.02, 10.1, 16.04], [2.02, 8.08, 17.63], [0.0, 10.1, 18.45], [2.02, 8.08, 20.56], [4.03, 10.09, 21.3], [4.01, 8.05, 22.98], [1.98, 10.08, 22.96], [1.98, 8.06, 24.46], [3.91, 10.04, 25.46], [2.02, 12.12, 6.58], [0.0, 14.13, 7.47], [0.01, 12.11, 9.09], [2.02, 14.13, 9.09], [2.02, 12.11, 10.7], [0.0, 14.14, 11.52], [2.02, 12.12, 13.62], [0.0, 14.14, 14.45], [0.0, 12.12, 16.04], [2.02, 14.14, 16.04], [2.02, 12.12, 17.63], [0.0, 14.14, 18.45], [2.02, 12.12, 20.56], [0.03, 14.18, 21.4], [0.02, 12.09, 22.97], [2.11, 14.11, 22.98], [2.05, 12.11, 24.45], [0.22, 14.05, 25.46], [2.02, 16.16, 6.58], [0.0, 18.17, 7.47], [0.01, 16.15, 9.09], [2.02, 18.17, 9.09], [2.02, 16.15, 10.7], [0.0, 18.17, 11.52], [2.02, 16.15, 13.62], [0.0, 18.17, 14.45], [0.0, 16.15, 16.04], [2.02, 18.17, 16.04], [2.02, 16.15, 17.63], [0.0, 18.17, 18.45], [2.02, 16.15, 20.56], [0.01, 18.15, 21.37], [0.03, 16.22, 23.11], [2.02, 18.19, 23.02], [2.05, 16.26, 24.85], [4.03, 18.44, 25.52], [1.27, 8.36, 45.26], [3.29, 7.22, 44.53], [1.27, 6.11, 43.69], [3.29, 7.18, 42.19], [1.27, 6.07, 41.37], [1.27, 8.31, 40.56], [1.27, 6.05, 38.94], [1.27, 8.3, 38.14], [3.29, 7.19, 37.33], [1.27, 8.29, 35.72], [3.29, 7.18, 34.92], [1.27, 6.07, 34.11], [3.29, 7.12, 32.53], [1.27, 5.99, 31.69], [1.27, 8.22, 30.92], [1.26, 5.9, 29.3], [1.24, 8.3, 28.63], [3.21, 7.26, 28.0], [3.29, 4.99, 45.26], [1.27, 3.85, 44.53], [3.29, 2.75, 43.69], [1.27, 3.81, 42.19], [3.28, 2.7, 41.37], [3.29, 4.95, 40.56], [3.29, 2.68, 38.94], [3.29, 4.93, 38.14], [1.27, 3.82, 37.33], [3.29, 4.92, 35.72], [1.27, 3.81, 34.92], [3.29, 2.7, 34.11], [1.26, 3.71, 32.45], [3.28, 2.66, 31.62], [3.28, 4.94, 30.88], [3.34, 2.79, 29.23], [3.31, 5.0, 28.41], [1.53, 3.82, 27.36], [1.27, 1.63, 45.26], [3.29, 0.49, 44.53], [1.27, 19.58, 43.69], [3.29, 0.45, 42.19], [1.27, 19.53, 41.37], [1.27, 1.58, 40.56], [1.27, 19.51, 38.94], [1.27, 1.57, 38.14], [3.29, 0.46, 37.33], [1.27, 1.56, 35.72], [3.29, 0.45, 34.92], [1.27, 19.53, 34.11], [3.27, 0.46, 32.47], [1.22, 19.48, 31.63], [1.27, 1.49, 30.69], [1.14, 19.16, 29.16], [1.2, 1.61, 28.36], [3.11, 0.42, 27.97], [3.29, 18.46, 45.26], [1.27, 17.31, 44.53], [3.29, 16.21, 43.69], [1.27, 17.28, 42.19], [3.28, 16.16, 41.37], [3.29, 18.41, 40.56], [3.29, 16.14, 38.94], [3.29, 18.4, 38.14], [1.27, 17.29, 37.33], [3.29, 18.39, 35.72], [1.27, 17.27, 34.92], [3.29, 16.16, 34.11], [1.24, 17.27, 32.48], [3.3, 16.15, 31.66], [3.2, 18.44, 30.88], [3.43, 16.24, 29.33], [3.13, 18.33, 28.41], [1.86, 16.62, 27.11], [1.27, 15.09, 45.26], [3.29, 13.95, 44.53], [1.27, 12.84, 43.69], [3.29, 13.91, 42.19], [1.27, 12.8, 41.37], [1.27, 15.04, 40.56], [1.27, 12.78, 38.94], [1.27, 15.03, 38.14], [3.29, 13.92, 37.33], [1.27, 15.02, 35.72], [3.29, 13.91, 34.92], [1.27, 12.8, 34.11], [3.3, 13.92, 32.52], [1.28, 12.78, 31.72], [1.32, 15.03, 30.87], [1.24, 12.67, 29.46], [1.25, 14.87, 28.5], [3.21, 13.79, 28.15], [3.29, 11.72, 45.26], [1.27, 10.58, 44.53], [3.29, 9.48, 43.69], [1.27, 10.54, 42.19], [3.28, 9.43, 41.37], [3.29, 11.68, 40.56], [3.29, 9.41, 38.94], [3.29, 11.67, 38.14], [1.27, 10.55, 37.33], [3.29, 11.66, 35.72], [1.27, 10.54, 34.92], [3.29, 9.43, 34.11], [1.27, 10.49, 32.53], [3.28, 9.38, 31.76], [3.28, 11.64, 30.99], [3.31, 9.38, 29.49], [3.32, 11.56, 28.65], [1.34, 10.48, 28.03]], "relaxed_positions_A": [[2.02, 0.0, 6.58], [0.0, 2.01, 7.47], [0.01, 20.19, 9.09], [2.02, 2.02, 9.09], [2.02, 20.19, 10.7], [0.0, 2.02, 11.52], [2.02, 0.0, 13.62], [0.0, 2.02, 14.45], [0.0, 0.0, 16.04], [2.02, 2.02, 16.04], [2.02, 0.0, 17.63], [0.0, 2.02, 18.45], [2.02, 0.0, 20.56], [4.04, 2.05, 21.38], [0.01, 0.02, 22.9], [2.03, 2.05, 22.98], [2.04, 0.04, 24.41], [0.02, 1.92, 25.44], [2.02, 4.04, 6.58], [0.0, 6.05, 7.47], [0.01, 4.03, 9.09], [2.02, 6.05, 9.09], [2.02, 4.04, 10.7], [0.0, 6.06, 11.52], [2.02, 4.04, 13.62], [0.0, 6.06, 14.45], [0.0, 4.04, 16.04], [2.02, 6.06, 16.04], [2.02, 4.04, 17.63], [0.0, 6.06, 18.45], [2.02, 4.04, 20.56], [4.03, 6.01, 21.4], [4.03, 4.01, 23.01], [2.0, 6.05, 22.98], [1.89, 3.99, 24.81], [4.01, 6.05, 25.43], [2.02, 8.08, 6.58], [0.0, 10.09, 7.47], [0.01, 8.07, 9.09], [2.02, 10.09, 9.09], [2.02, 8.08, 10.7], [0.0, 10.1, 11.52], [2.02, 8.08, 13.62], [0.0, 10.1, 14.45], [0.0, 8.08, 16.04], [2.02, 10.1, 16.04], [2.02, 8.08, 17.63], [0.0, 10.1, 18.45], [2.02, 8.08, 20.56], [4.03, 10.09, 21.32], [4.02, 8.05, 22.95], [1.98, 10.07, 22.93], [2.01, 8.05, 24.44], [3.92, 10.02, 25.41], [2.02, 12.12, 6.58], [0.0, 14.13, 7.47], [0.01, 12.11, 9.09], [2.02, 14.13, 9.09], [2.02, 12.11, 10.7], [0.0, 14.14, 11.52], [2.02, 12.12, 13.62], [0.0, 14.14, 14.45], [0.0, 12.12, 16.04], [2.02, 14.14, 16.04], [2.02, 12.12, 17.63], [0.0, 14.14, 18.45], [2.02, 12.12, 20.56], [0.03, 14.18, 21.43], [0.02, 12.08, 22.95], [2.1, 14.1, 22.96], [2.05, 12.1, 24.45], [0.2, 14.03, 25.42], [2.02, 16.16, 6.58], [0.0, 18.17, 7.47], [0.01, 16.15, 9.09], [2.02, 18.17, 9.09], [2.02, 16.15, 10.7], [0.0, 18.17, 11.52], [2.02, 16.15, 13.62], [0.0, 18.17, 14.45], [0.0, 16.15, 16.04], [2.02, 18.17, 16.04], [2.02, 16.15, 17.63], [0.0, 18.17, 18.45], [2.02, 16.15, 20.56], [0.0, 18.15, 21.39], [0.03, 16.21, 23.08], [2.02, 18.18, 23.01], [2.03, 16.27, 24.86], [4.03, 18.43, 25.49], [1.24, 8.37, 45.26], [3.26, 7.22, 44.53], [1.24, 6.12, 43.69], [3.26, 7.19, 42.18], [1.24, 6.07, 41.37], [1.24, 8.32, 40.55], [1.24, 6.05, 38.94], [1.24, 8.31, 38.14], [3.26, 7.2, 37.33], [1.24, 8.3, 35.72], [3.26, 7.18, 34.91], [1.24, 6.07, 34.11], [3.26, 7.14, 32.52], [1.24, 6.02, 31.69], [1.24, 8.24, 30.91], [1.23, 5.93, 29.27], [1.2, 8.33, 28.59], [3.16, 7.28, 27.94], [3.26, 5.0, 45.26], [1.24, 3.86, 44.53], [3.26, 2.75, 43.69], [1.24, 3.82, 42.18], [3.26, 2.71, 41.37], [3.26, 4.95, 40.55], [3.26, 2.69, 38.94], [3.26, 4.94, 38.14], [1.24, 3.83, 37.33], [3.26, 4.93, 35.72], [1.24, 3.82, 34.91], [3.26, 2.71, 34.11], [1.24, 3.73, 32.44], [3.26, 2.68, 31.62], [3.25, 4.94, 30.87], [3.34, 2.78, 29.19], [3.27, 5.03, 28.41], [1.56, 3.83, 27.29], [1.24, 1.63, 45.26], [3.26, 0.49, 44.53], [1.24, 19.58, 43.69], [3.26, 0.45, 42.18], [1.24, 19.53, 41.37], [1.24, 1.59, 40.55], [1.24, 19.51, 38.94], [1.24, 1.58, 38.14], [3.26, 0.46, 37.33], [1.24, 1.57, 35.72], [3.26, 0.45, 34.91], [1.24, 19.54, 34.11], [3.25, 0.47, 32.46], [1.21, 19.5, 31.64], [1.25, 1.51, 30.69], [1.13, 19.21, 29.11], [1.18, 1.6, 28.34], [3.08, 0.42, 27.87], [3.26, 18.46, 45.26], [1.24, 17.32, 44.53], [3.26, 16.22, 43.69], [1.24, 17.28, 42.18], [3.26, 16.17, 41.37], [3.26, 18.41, 40.55], [3.26, 16.15, 38.94], [3.26, 18.4, 38.14], [1.24, 17.29, 37.33], [3.26, 18.39, 35.72], [1.24, 17.28, 34.91], [3.26, 16.17, 34.11], [1.22, 17.29, 32.47], [3.27, 16.16, 31.67], [3.19, 18.46, 30.86], [3.39, 16.24, 29.32], [3.13, 18.35, 28.39], [1.83, 16.63, 27.09], [1.24, 15.1, 45.26], [3.26, 13.95, 44.53], [1.24, 12.85, 43.69], [3.26, 13.92, 42.18], [1.24, 12.8, 41.37], [1.24, 15.05, 40.55], [1.24, 12.78, 38.94], [1.24, 15.04, 38.14], [3.26, 13.93, 37.33], [1.24, 15.03, 35.72], [3.26, 13.92, 34.91], [1.24, 12.8, 34.11], [3.27, 13.93, 32.51], [1.25, 12.79, 31.73], [1.28, 15.04, 30.88], [1.22, 12.7, 29.43], [1.21, 14.87, 28.52], [3.19, 13.81, 28.09], [3.26, 11.73, 45.26], [1.24, 10.59, 44.53], [3.26, 9.49, 43.69], [1.24, 10.55, 42.18], [3.26, 9.44, 41.37], [3.26, 11.68, 40.55], [3.26, 9.42, 38.94], [3.26, 11.67, 38.14], [1.24, 10.56, 37.33], [3.26, 11.66, 35.72], [1.24, 10.55, 34.91], [3.26, 9.44, 34.11], [1.24, 10.5, 32.53], [3.26, 9.4, 31.75], [3.26, 11.66, 30.98], [3.28, 9.41, 29.45], [3.29, 11.59, 28.62], [1.32, 10.52, 27.96]], "largest_force_eV_per_A": 0.069}, "run_times": ["structure search with the learned potential PET-MAD and D3 (198 atoms): 419 s on 16 vCPUs (AMD EPYC).", "r²SCAN+rVV10 potentials and edges of a bulk crystal in our DFT code, 2 runs (3 to 6 atoms): 4 to 9 s each on 16 vCPUs (AMD EPYC, Intel Xeon).", "HSE06 band edges of a bulk crystal in our DFT code, 2 runs (3 to 6 atoms): 6 to 19 s each on 16 vCPUs (AMD EPYC, Intel Xeon).", "r²SCAN+rVV10 relaxation of a slab in our DFT code, 3 runs (90 to 198 atoms): 43 to 1,050 s each on 16 vCPUs (AMD EPYC, Intel Xeon).", "r²SCAN+rVV10 single point of a slab in our DFT code, 3 runs (90 to 198 atoms): 94 to 453 s each on 16 vCPUs (Intel Xeon)."]}